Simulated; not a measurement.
{"property": "cleavage with guests", "host": "Si", "host_structure": "diamond-cubic", "plane": "(1 1 1)", "guest": "Al on Si sites", "coverage": "1.95 per nm², which is 1 in 4 of the plane's own cells", "series": ["The cleavage of diamond-cubic Si on (1 1 1), with guests on Si sites, 1 in 4 cells", "The cleavage of diamond-cubic Si on (1 1 1), with Al on Si sites"], "definition": "The guests lie in an ordered sheet at the cut. The work of separation is the energy to part the crystal at a cut, per unit area, and so is the sum of the two new faces' energies. The rigid one moves the two sides apart with no atom relaxed, and the traction is its slope with the opening. The relaxed work's change for each guest is the guest's energy on the new face less that in the crystal, which is the segregation energy in Rice and Wang's theory of embrittlement. A negative one weakens the crystal. The number of guests is fixed, as in a fast fracture, and every cell is neutral. The relaxed work takes them from their lowest form in the crystal to their lowest on a face, and the rigid one parts the crystal as it has relaxed around them. The rigid values are those of one cut. The cut one layer further along, or one that leaves the guests on the other half, can be weaker. Other defects of the same atoms in the crystal, such as an interstitial guest beside a vacancy, weren't searched, and may be lower. The z axis is the plane's normal, so a slab's upper face is (1 1 1).", "method": "r²SCAN in VASP 6.6.1 (a patched build), on 48 sites that are 18.8 Å thick, in a cell of 7.69 × 7.69 Å at 60°, with about 12.5 Å of vacuum once they're apart. The learned potential PET-MAD ranked the plane's cuts, of which r²SCAN's lowest was taken, and searched the clean faces for a reconstruction in this cell. It then relaxed the guest from the faces' outermost Si sites, and from each sort of Si site in the crystal, in 101 relaxations. r²SCAN relaxed the lowest forms, and every value and structure here is DFT's. In the crystal the plane's lattice and the cell's lean were held, and its height relaxed on the coarser mesh, so the traction at no opening isn't quite zero. Moments were tried with the guest in the crystal and on a face. Proposed forms in which a layer peels off, or a whole dense plane of a clean face slides onto other sites, were left out, since in a metastable crystal they begin another phase. The slab's middle, with 16 of its atoms, was held as in the crystal. The rest was relaxed on 9 k-points, and the energy is on 25 k-points, with Gaussian smearing of 0.1 eV and, where its faces differ, a dipole correction. A relaxation had that only if the slab has a gap and its two vacuum levels differ by over 1 eV. The closed cell has the same points in the plane, and its cut was opened by lengthening its third vector, with fewer points along that as it opens. All values are from plane waves to 600 eV and the PAW datasets Si and Al. Stresses were corrected for the basis's Pulay stress. Moments, parallel on each face, were tried on the atoms that lose bonds, in the rigid cut and in any low slab with a gap under 0.6 eV. A magnetic state is given if it's over 4 meV lower, so where moments are just setting in, a traction can be too high by a few per cent of the peak. PBEsol and r²SCAN+rVV10 repeated the key energies, and the traction at r²SCAN's peak, as single points on its structures, strained to their own lattices, but for r²SCAN+rVV10, which is on r²SCAN's. HSE06 repeated the relaxed work on the unstrained structures and 4 k-points, with r²SCAN's change to the finer mesh added. The other functionals had the starting moments of r²SCAN's magnetic states, and tried no others. Bader's charges are from critic2. Its grid moves them by up to 0.07 e among the perfect crystal's like atoms, whose mean is given. In Si's buckled faces they make the raised atoms positive, though those are usually held to take the electrons, so they aren't a measure of how the dangling bonds are filled. Neighbours are listed out to 2.87 Å, or to 1.22 times the nearest one's distance if that is more, and gaps are those on the k-mesh. There is no spin–orbit coupling, zero-point motion or temperature.", "known_errors": "Values of this sort haven't been checked against measurements. In a few tests, a finer k-mesh, a thicker slab or single points in a second code, our DFT code, moved a guest's change in the relaxed work by about 0.01 eV, or under 1% of its cell's work. A harder search of 9 random cases moved none by over 0.01 eV. Those forms are included, but a face, or a guest on a site, may have a lower one too. The changes in the rigid work and the traction depend far more on the guest's form, and on how it lies to the cut: with N in AlN, two equally low forms give the first as 0.0 and −1.0 eV. ", "doubts": ["Some of these results are doubtful; see the notes after them."], "change_in_the_relaxed_work_eV_per_guest": {"r2SCAN": -0.89, "PBEsol": -0.72, "r2SCAN+rVV10": -0.9, "HSE06": -1.17}, "agreement_on_that_change": "The methods agree on the sign. They span 0.45 eV, or 49% of their mean size.", "change_in_the_relaxed_work_percent": {"r2SCAN": -9.2, "PBEsol": -8.0, "r2SCAN+rVV10": -8.5, "HSE06": -11.9}, "change_in_the_rigid_work_eV_per_guest": {"r2SCAN": -0.51, "PBEsol": -0.55, "r2SCAN+rVV10": -0.52}, "change_in_the_peak_traction_percent": {"r2SCAN": -5.5, "PBEsol": -5.5, "r2SCAN+rVV10": -5.4}, "agreement_on_the_traction's_change": "The methods agree on the sign. They span 0.1 percentage points, or 2% of their mean size.", "relaxed_work_of_separation_J_per_m2": {"with_guests": {"r2SCAN": 2.75, "PBEsol": 2.61, "r2SCAN+rVV10": 3.02, "HSE06": 2.69}, "clean": {"r2SCAN": 3.03, "PBEsol": 2.84, "r2SCAN+rVV10": 3.3, "HSE06": 3.06}}, "peak_traction_GPa": {"with_guests": {"r2SCAN": 21.0, "PBEsol": 20.2, "r2SCAN+rVV10": 21.5}, "clean": {"r2SCAN": 22.2, "PBEsol": 21.4, "r2SCAN+rVV10": 22.7}}, "cut": {"bonds_broken_in_the_cell": "4 Si–Si of 2.36 Å", "outermost_atoms": "4 Si on both faces", "gap_between_its_atomic_planes_ang": 2.36}, "perfect_crystal_r2SCAN": {"space_group": "Fd-3m (227)", "conventional_cell_to_which_the_indices_refer": {"a_ang": 5.44}, "gap_eV": 0.8, "atoms": [{"element": "Si", "neighbours_ang": "4 Si at 2.356", "bader_charge_e": 0.0}]}, "guest_in_the_crystal_r2SCAN": {"distance_from_the_cut's_middle_ang": 1.15, "neighbours_ang": "4 Si at 2.420", "bader_charge_e": 1.84, "expansion_along_the_normal_ang": 0.07, "gap_eV": 0.0, "starts_on_the_coarser_mesh": [{"start": "one of the search's", "ended": "as the one given"}, {"start": "a shake of the best", "energy_eV": 0.0}], "structure": {"cell_ang": [[7.693, 0.0, 0.0], [3.847, 6.663, 0.0], [0.0, 0.0, 18.913]], "atoms_ang": ["Si 1.923 1.110 1.267", "Si 3.851 2.223 2.000", "Si 3.859 2.228 4.355", "Si 5.770 3.331 5.160", "Si 5.770 3.331 7.504", "Si 7.694 4.442 8.273", "Si 7.690 4.440 10.628", "Si 9.617 5.552 11.390", "Si 9.617 5.552 13.730", "Si 11.524 6.653 14.560", "Si 11.503 6.641 16.903", "Si 3.849 4.441 1.184", "Si 5.770 5.547 2.000", "Si 5.770 5.538 4.355", "Si 7.694 6.662 5.125", "Si 7.693 6.663 7.486", "Si 9.617 7.773 8.273", "Si 9.617 7.777 10.628", "Si 11.539 8.884 11.424", "Si 11.540 8.884 13.785", "Si 13.463 10.012 14.560", "Si 13.463 10.036 16.903", "Si 15.379 11.109 17.728", "Si 5.770 1.113 1.184", "Si 7.689 2.223 2.000", "Si 7.681 2.228 4.355", "Si 9.617 3.332 5.125", "Si 9.617 3.331 7.486", "Si 11.540 4.442 8.273", "Si 11.543 4.440 10.628", "Si 13.463 5.552 11.424", "Si 13.463 5.552 13.785", "Si 15.403 6.653 14.560", "Si 15.424 6.641 16.903", "Si 17.310 7.765 17.728", "Si 7.691 4.441 1.184", "Si 9.617 5.552 1.970", "Si 9.617 5.552 4.334", "Si 11.540 6.662 5.125", "Si 11.540 6.663 7.486", "Si 13.463 7.773 8.274", "Si 13.463 7.773 10.636", "Si 15.387 8.884 11.424", "Si 15.387 8.884 13.785", "Si 17.310 9.994 14.580", "Si 17.310 9.994 16.941", "Si 19.241 11.109 17.728", "Al 13.463 7.773 17.765"]}}, "guest_on_a_face_r2SCAN": {"face": "upper", "height_over_the_host's_outermost_atom_ang": -0.58, "neighbours_ang": "3 Si at 2.383", "bader_charge_e": 1.76, "moment_muB": 0.02, "slab_gap_eV": 0.17, "ionisation_energy_of_the_highest_filled_level_which_may_be_a_surface_state_eV": {"upper_face": 4.68, "lower_face": 4.92}, "moment_muB_per_cell": 0.98, "starts_on_the_coarser_mesh": [{"start": "one of the search's", "energy_eV": 0.04, "face": "upper", "height_over_the_host's_outermost_atom_ang": -0.24, "neighbours_ang": "2 Si at 2.376, 1 Si at 2.396"}, {"start": "one of the search's", "energy_eV": 0.33, "face": "upper", "height_over_the_host's_outermost_atom_ang": -0.87, "neighbours_ang": "2 Si at 2.348, 1 Si at 2.365"}, {"start": "one of the search's", "energy_eV": 0.32, "face": "upper", "height_over_the_host's_outermost_atom_ang": -0.88, "neighbours_ang": "2 Si at 2.348, 1 Si at 2.366"}, {"start": "one of the search's", "energy_eV": 0.04, "face": "upper", "height_over_the_host's_outermost_atom_ang": -0.23, "neighbours_ang": "2 Si at 2.375, 1 Si at 2.395"}, {"start": "a trial of moments", "ended": "as the one given"}, {"start": "a trial of moments", "energy_eV": 0.22, "face": "upper", "height_over_the_host's_outermost_atom_ang": -0.85, "neighbours_ang": "2 Si at 2.350, 1 Si at 2.366", "moment_muB": 0.0}, {"start": "a trial of moments", "energy_eV": 0.22, "face": "upper", "height_over_the_host's_outermost_atom_ang": -0.85, "neighbours_ang": "2 Si at 2.350, 1 Si at 2.366", "moment_muB": 0.0}, {"start": "a trial of moments", "energy_eV": 0.02, "face": "upper", "height_over_the_host's_outermost_atom_ang": -0.28, "neighbours_ang": "2 Si at 2.374, 1 Si at 2.386", "moment_muB": 0.02}, {"start": "a trial of moments on the proposal", "energy_eV": 0.0}, {"start": "a trial of moments on the proposal", "energy_eV": 0.21, "face": "upper", "height_over_the_host's_outermost_atom_ang": -0.85, "neighbours_ang": "1 Si at 2.350, 2 Si at 2.367", "moment_muB": 0.0}, {"start": "a trial of moments on the proposal", "energy_eV": 0.22, "face": "upper", "height_over_the_host's_outermost_atom_ang": -0.31, "neighbours_ang": "3 Si at 2.339", "moment_muB": 0.01}, {"start": "a trial of moments on the proposal", "energy_eV": 0.31, "face": "upper", "height_over_the_host's_outermost_atom_ang": 0.18, "neighbours_ang": "1 Si at 2.477, 2 Si at 2.657", "moment_muB": 0.0}, {"start": "a shake of the best", "energy_eV": 0.0}], "structure": {"cell_ang": [[7.693, 0.0, 0.0], [3.847, 6.663, 0.0], [0.0, 0.0, 29.0]], "atoms_ang": ["Si 1.923 0.015 6.336", "Si 3.846 1.141 5.851", "Si 3.847 2.283 9.403", "Si 5.769 3.318 10.250", "Si 5.770 3.331 12.532", "Si 7.693 4.442 13.317", "Si 7.693 4.442 15.672", "Si 9.617 5.552 16.458", "Si 9.617 5.566 18.745", "Si 11.543 6.580 19.625", "Si 13.513 8.860 22.783", "Si 3.846 3.112 7.168", "Si 5.770 4.501 7.118", "Si 5.770 5.482 9.335", "Si 7.693 6.652 10.077", "Si 7.693 6.663 12.532", "Si 9.617 7.773 13.317", "Si 9.617 7.773 15.672", "Si 11.540 8.883 16.458", "Si 11.536 8.865 18.892", "Si 13.453 10.046 19.586", "Si 13.482 10.932 21.795", "Si 15.411 12.240 21.834", "Si 5.770 0.015 6.336", "Si 7.693 1.141 5.852", "Si 7.693 2.284 9.404", "Si 9.617 3.318 10.250", "Si 9.617 3.331 12.532", "Si 11.540 4.442 13.317", "Si 11.540 4.442 15.672", "Si 13.463 5.552 16.458", "Si 13.461 5.553 18.750", "Si 15.382 6.582 19.630", "Si 15.500 7.791 22.636", "Si 17.206 9.038 23.429", "Si 7.693 3.112 7.169", "Si 9.616 4.501 7.118", "Si 9.616 5.482 9.335", "Si 11.540 6.653 10.077", "Si 11.540 6.663 12.532", "Si 13.463 7.773 13.317", "Si 13.463 7.773 15.672", "Si 15.387 8.883 16.458", "Si 15.393 8.878 18.907", "Si 17.322 10.048 19.627", "Si 17.294 10.821 21.867", "Si 19.216 12.254 21.862", "Al 11.415 7.730 22.845"]}}, "clean_slab_r2SCAN": {"ionisation_energy_of_the_highest_filled_level_which_may_be_a_surface_state_eV": 4.97, "largest_move_from_the_crystal's_sites_ang": 1.62, "gain_over_the_plane's_own_cell_by_reconstructing_J_per_m2": 0.12}, "rigid_opening_with_guests_r2SCAN": {"columns": ["opening_ang", "energy_J_per_m2", "traction_GPa", "gap_eV", "largest_moment_muB"], "rows": ["0 | 0.0 | -0.02 | 0.0 | –", "0.25 | 0.236 | 16.1 | 0.0 | –", "0.45 | 0.609 | 20.3 | 0.0 | –", "0.6 | 0.921 | 21.0 | 0.0 | –", "0.65 | 1.026 | 21.0 | 0.0 | –", "0.9 | 1.535 | 19.4 | 0.0 | –", "1.4 | 2.374 | 13.9 | 0.0 | –", "2.2 | 2.888 | 2.61 | 0.0 | 0.24", "apart | 3.033 | – | 0.0 | 0.26"]}, "rigid_opening_clean_r2SCAN": {"columns": ["opening_ang", "energy_J_per_m2", "traction_GPa", "gap_eV", "largest_moment_muB"], "rows": ["0 | 0.0 | 0.01 | 0.81 | –", "0.25 | 0.252 | 17.1 | 0.78 | –", "0.45 | 0.648 | 21.6 | 0.74 | –", "0.6 | 0.979 | 22.2 | 0.7 | –", "0.65 | 1.09 | 22.2 | 0.68 | –", "0.9 | 1.627 | 20.5 | 0.51 | –", "1.4 | 2.517 | 13.9 | 0.2 | 0.09", "2.2 | 3.052 | 2.63 | 0.53 | 0.24", "apart | 3.193 | – | 0.68 | 0.26"]}, "notes_on_the_results": {"doubts": ["From either of two starts, a single point for PBEsol's value kept under half the moments of the state that it repeats, so it may be another magnetic state's.", "The clean slab's relaxation reaches its held middle, whose bonds changed by up to 4.2% and whose forces reach 0.6 eV/Å. So a thicker slab may give a lower work."]}, "run_times": ["r²SCAN relaxation of the crystal, in VASP (2 atoms): 70 s on 16 vCPUs (AMD EPYC).", "a search of cuts and their faces on the learned potential PET-MAD (12 atoms): 92 s on 16 vCPUs (AMD EPYC).", "r²SCAN relaxation of a slab, in VASP, 2 runs (12 atoms): 86 to 318 s each on 16 vCPUs (AMD EPYC).", "r²SCAN relaxation of a slab, from a shake, in VASP (12 atoms): 446 s on 16 vCPUs (AMD EPYC).", "a search of faces in a wider cell on the learned potential PET-MAD (48 atoms): 636 s on 16 vCPUs (AMD EPYC).", "r²SCAN relaxation of a slab, in VASP, 14 runs (48 atoms): 457 to 8,629 s each on 32 vCPUs (AMD EPYC, Intel Xeon).", "r²SCAN trial of moments, in VASP, 2 runs (48 atoms): 273 to 855 s each on 32 vCPUs (AMD EPYC, Intel Xeon).", "r²SCAN relaxation of a slab, from a shake, in VASP, 2 runs (48 atoms): 755 to 1,993 s each on 32 vCPUs (AMD EPYC).", "a search of a guest's sites on the learned potential PET-MAD (48 atoms): 329 s on 16 vCPUs (AMD EPYC).", "r²SCAN single point of the closed cell, in VASP, 5 runs (48 atoms): 81 to 298 s each on 32 vCPUs (AMD EPYC).", "r²SCAN single point of a slab, in VASP, 6 runs (48 atoms): 183 to 3,292 s each on 32 vCPUs (AMD EPYC).", "r²SCAN single point of a partly opened cut, in VASP, 14 runs (48 atoms): 276 to 1,577 s each on 32 vCPUs (AMD EPYC, Intel Xeon).", "PBEsol relaxation of the crystal, in VASP (2 atoms): 32 s on 16 vCPUs (AMD EPYC).", "PBEsol single point of the closed cell, in VASP, 2 runs (48 atoms): 133 to 170 s each on 32 vCPUs (AMD EPYC).", "PBEsol single point of a slab, in VASP, 5 runs (48 atoms): 252 to 857 s each on 32 vCPUs (AMD EPYC).", "PBEsol single point of a partly opened cut, in VASP, 2 runs (48 atoms): 143 to 192 s each on 32 vCPUs (AMD EPYC).", "r²SCAN+rVV10 single point of the closed cell, in VASP, 2 runs (48 atoms): 170 to 302 s each on 32 vCPUs (AMD EPYC).", "r²SCAN+rVV10 single point of a slab, in VASP, 4 runs (48 atoms): 531 to 1,767 s each on 32 vCPUs (AMD EPYC, Intel Xeon).", "r²SCAN+rVV10 single point of a partly opened cut, in VASP, 2 runs (48 atoms): 226 to 390 s each on 32 vCPUs (AMD EPYC, Intel Xeon).", "HSE06 single point of the closed cell, in VASP, 2 runs (48 atoms): 252 to 455 s each on 32 vCPUs (AMD EPYC).", "HSE06 single point of a slab, in VASP, 2 runs (48 atoms): 743 to 2,642 s each on 32 vCPUs (AMD EPYC).", "r²SCAN relaxation of the crystal with its guest, in VASP (48 atoms): 462 s on 32 vCPUs (AMD EPYC).", "r²SCAN relaxation of the crystal with its guest, from a shake, in VASP (48 atoms): 430 s on 32 vCPUs (Intel Xeon)."]}